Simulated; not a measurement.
{"formula": "Mg2CuN", "space_group": "Cmcm", "property": "Bader charges", "method": {"name": "r²SCAN, with Bader's analysis of the density", "program": "our DFT code", "known_error": "In our tests on over 100 crystals, our DFT code's and VASP's mean charges of an element differed by 0.01 e in the median, and by about 0.3 e at most, in perchlorates, where our DFT code's match a calculation with all the electrons."}, "notes": ["A Bader charge is not an oxidation state: in a salt it's usually smaller, and in an alloy it also counts how the atoms share the space.", "Our own script averages the atoms' charges, and gives any maximum of the density on a bond between two like atoms of a non-metal or metalloid to those atoms.", "Electrons between the atoms, as in an electride, count as an atom's unless the density has a maximum there."], "values": {"mean_charges_e": {"Mg": 1.65, "Cu": -0.88, "N": -2.42}, "mean_basin_volumes_Å3": {"Mg": 5.6, "Cu": 22.8, "N": 20.0}}, "structure": {"cell": {"a": 3.148, "b": 16.366, "c": 4.182}, "sites": [["Mg", "4c", 0, 0.1072, 0.25], ["Mg", "4c", 0, 0.2803, 0.25], ["Cu", "4c", 0, 0.4662, 0.25], ["N", "4c", 0, 0.6925, 0.25]], "relaxed_in": "r²SCAN", "starting_structure": "a guess, made by putting other elements into a known structure and scaling its cell"}, "ground_state": {"method": "r²SCAN", "program": "our DFT code", "energy_above_hull_meV_per_atom": 214, "magnetic_order": "none"}, "run_times": {"this_property": ["Our DFT code, r²SCAN single point with Bader charges (8 atoms, 960 k-points): 31 s on 4 vCPUs (AMD EPYC)."]}}